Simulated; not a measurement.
{"material": "Ibam Ba₂ZnSb₂(010) on I4/mmm CsAuCl₃(112)", "family": "junctions of semiconductors and insulators", "design": {"substrate": "CsAuCl3", "film": "Ba2ZnSb2", "fit": 1}, "method": "One abrupt interface between two stoichiometric slabs in vacuum, at 0 K, with the film strained to the substrate. Indices are on the axes of each space group's standard setting. Each crystal was relaxed beforehand in r²SCAN+rVV10 in VASP. The learned potential PET-MAD ranked its faces and endings, and with D3 chose the arrangement, and but for magnetic metals and some other magnets set the film's thinning and inner displacements and each slab's far face, which DFT holds as they are. r²SCAN+rVV10 in our DFT code (PAW, 480 eV, dipole correction) relaxed up to 6 Å on each side of the interface, and the same atoms of each slab alone, for up to three pairs of endings. The values are those of the pair with the highest work of separation less the cost of its two cuts, which is the potential's less what the bare slabs gain in DFT. Band edges are those of the unstrained bulk crystals in HSE06, plus any spin–orbit shift from r²SCAN in VASP, lined up by the atoms' potentials in each slab's middle, and followed to the interface along any field there.", "check_against_measurements": {"summary": "The valence offsets were compared with published measurements on 103 pairs, whatever face was measured, and the conduction offsets on 40, many of them derived from measured gaps. They were 0.91 and 0.93 eV off (root mean square). Half of the valence offsets were within 0.38 eV, but 19 missed by over 1 eV, and the worst by 3.9 eV. Sorted afterwards, those with a face that is said to be made neutral by a partly filled plane, or with a warning of a field, did no better than predicting no change, and those with a gap of over 6 eV were about 1.2 eV off. The work and the dipole are unchecked. About a fifth of the library was added after this comparison: most of its magnets, ordered alloys and semimetals, every crystal of over 24 atoms, and those with Pr, Nd or a noble gas.", "properties": {"valence offset": {"bar": "missed, with a mean error in a change of 0.92 eV, against a bar of 0.35 and 1.76 for predicting no change", "least_change_taken_as_resolved": "0.95 eV"}, "conduction offset": {"bar": "missed, with a mean error in a change of 0.70 eV, against a bar of 0.35 and 1.42 for predicting no change", "least_change_taken_as_resolved": "0.95 eV"}}}, "known_limit": "Our DFT code often warns that a k-mesh, which is shifted off Γ, lacks the crystal's symmetry. For 107 bulk crystals with that warning, the HSE06 gaps were within 0.1 eV of VASP's. Its effect on the slabs is untested.", "warnings": ["Nothing tests how far the two crystals would react in time, or whether this interface could be grown. Other faces, endings or oxygen contents can give very different values."], "caution": "Some of these results are doubtful; see the notes after them.", "substrate": {"formula": "CsAuCl3", "space_group": "I4/mmm", "lattice_lengths_A": [7.327, 7.327, 10.779], "face": "(112)", "cells_in_the_ending": 1, "outer_planes_before_relaxing": "Cl₂, Cs₂Au₂Cl₂ at 1.7 Å", "on_the_relaxed_bare_face": "each element's outermost atom lies at a depth of 0.0 Å for Cl, 1.5 Å for Au and 1.7 Å for Cs", "hse06_gap_eV": 0.84, "r2scan_rvv10_gap_without_spin_orbit_coupling_eV": 0.47, "spin_orbit_coupling_included": true, "bare_ionisation_energy_eV": 6.47, "bare_electron_affinity_eV": 5.63}, "film": {"formula": "Ba2ZnSb2", "space_group": "Ibam", "lattice_lengths_A": [7.205, 14.174, 6.968], "face": "(010)", "cells_in_the_ending": 1, "outer_planes_before_relaxing": "Ba₂, Sb₂ at 0.4 Å, Zn₂ at 1.9 Å", "on_the_relaxed_bare_face": "each element's outermost atom lies at a depth of 0.0 Å for Ba, 0.3 Å for Sb and 1.9 Å for Zn", "note": "The lattice lengths are the unstrained crystal's, and the bare levels the strained film's.", "hse06_gap_eV": 0.62, "r2scan_rvv10_gap_without_spin_orbit_coupling_eV": 0.56, "spin_orbit_coupling_included": true, "bare_ionisation_energy_eV": 3.06, "bare_electron_affinity_eV": 2.44}, "fit": "3 cells of Ba₂ZnSb₂(010) on 2 of CsAuCl₃(112), with [100] along [11-1], in 154.9 Å² and 240 atoms; the film is strained by +3.8% and −0.9% in the plane and −0.6% along its normal", "values": {"valence_offset_eV": 0.53, "conduction_offset_eV": 0.31, "work_of_separation_J_per_m2": 0.81, "shortest_distance_across_A": 2.99, "interface_dipole_eV": -2.88, "alignment": "staggered (type II), with the lower conduction edge in CsAuCl₃ and the higher valence edge in Ba₂ZnSb₂"}, "standard_errors": {}, "definitions": {"valence_offset_eV": "The film's valence edge less the substrate's.", "conduction_offset_eV": "The film's conduction edge less the substrate's.", "work_of_separation_J_per_m2": "The energy to part the interface into two relaxed slabs, with the film still strained.", "shortest_distance_across_A": "The shortest distance between an atom of the substrate and one of the film.", "interface_dipole_eV": "How far joining raises the film's levels against the substrate's, from where a common vacuum level puts them."}, "search": ["the learned potential PET-MAD, with D3's dispersion, relaxed 32 placings, and has a work of separation of 0.83 J/m² for this one", "CsAuCl₃ ends, before relaxing and in one cell of its face, in Cl₂, Cs₂Au₂Cl₂ at 1.7 Å", "Ba₂ZnSb₂ ends, before relaxing and in one cell of its face, in Ba₂, Sb₂ at 0.4 Å, Zn₂ at 1.9 Å"], "other_endings": [], "bonding": "shortest distance across 2.99 Å (Ba–Cl, the film's atom first); contacts within 1.17 times their covalent radii and 0.7 Å of both atoms' shortest: Ba–Cl 8.4 per nm² at 2.99–3.28 Å, Ba–Au 2.6 per nm² at 3.32–3.93 Å", "structure": {"cell_A": [[7.476, 0.0, 0.0], [0.0, 20.723, 0.0], [0.0, 0.0, 64.0]], "symbols": "Cl Cl Cs Cs Au Au Cl Cl Cl Cl Cl Cl Cs Cs Au Au Cl Cl Cl Cl Cl Cl Cs Cs Au Au Cl Cl Cl Cl Cl Cl Cs Cs Au Au Cl Cl Cl Cl Cl Cl Cs Cs Au Au Cl Cl Cl Cl Cl Cl Cs Cs Au Au Cl Cl Cl Cl Cl Cl Cs Cs Au Au Cl Cl Cl Cl Cl Cl Cs Cs Au Au Cl Cl Cl Cl Cl Cl Cs Cs Au Au Cl Cl Cl Cl Cl Cl Cs Cs Au Au Cl Cl Cl Cl Cl Cl Cs Cs Au Au Cl Cl Cl Cl Cl Cl Cs Cs Au Au Cl Cl Cl Cl Ba Ba Sb Sb Zn Zn Sb Sb Ba Ba Ba Ba Sb Sb Zn Zn Sb Sb Ba Ba Ba Ba Sb Sb Zn Zn Sb Sb Ba Ba Ba Ba Sb Sb Zn Zn Sb Sb Ba Ba Ba Ba Sb Sb Zn Zn Sb Sb Ba Ba Ba Ba Sb Sb Zn Zn Sb Sb Ba Ba Ba Ba Sb Sb Zn Zn Sb Sb Ba Ba Ba Ba Sb Sb Zn Zn Sb Sb Ba Ba Ba Ba Sb Sb Zn Zn Sb Sb Ba Ba Ba Ba Sb Sb Zn Zn Sb Sb Ba Ba Ba Ba Sb Sb Zn Zn Sb Sb Ba Ba Ba Ba Sb Sb Zn Zn Sb Sb Ba Ba", "substrate_atoms": 120, "positions_from_the_learned_potential_A": [[2.5, 20.72, 7.24], [6.34, 5.17, 7.21], [0.66, 2.61, 8.94], [0.66, 7.75, 8.94], [4.56, 5.18, 8.67], [4.32, 20.72, 8.7], [4.38, 7.99, 8.71], [4.38, 2.37, 8.7], [2.78, 5.18, 10.15], [6.05, 0.0, 10.29], [6.42, 5.18, 10.9], [2.25, 20.72, 10.96], [4.33, 7.77, 12.56], [4.33, 2.59, 12.56], [0.59, -0.0, 12.56], [0.59, 5.18, 12.56], [0.59, 2.83, 12.56], [0.59, 7.53, 12.56], [6.4, -0.0, 14.16], [2.22, 5.18, 14.26], [2.55, -0.0, 14.6], [5.85, 5.18, 14.69], [0.44, 2.59, 16.29], [0.44, 7.77, 16.29], [4.18, 5.18, 16.29], [4.18, -0.0, 16.29], [4.18, 8.01, 16.29], [4.18, 2.35, 16.29], [2.51, 5.18, 17.9], [5.81, -0.0, 17.99], [6.14, 5.18, 18.33], [1.96, -0.0, 18.43], [4.03, 7.77, 20.03], [4.03, 2.59, 20.03], [0.3, -0.0, 20.03], [0.3, 5.18, 20.03], [0.3, 2.83, 20.03], [0.3, 7.53, 20.03], [6.1, -0.0, 21.63], [1.93, 5.18, 21.73], [2.26, -0.0, 22.07], [5.55, 5.18, 22.16], [0.19, 2.7, 23.7], [0.16, 7.7, 23.73], [3.95, 5.19, 23.84], [3.93, 20.72, 23.74], [3.85, 7.98, 23.75], [3.92, 2.38, 23.61], [2.24, 5.16, 25.44], [5.68, 20.71, 25.4], [6.19, 5.4, 26.11], [1.95, 20.64, 26.34], [3.95, 7.59, 27.21], [4.14, 2.7, 26.89], [0.32, 0.03, 27.91], [7.12, 5.39, 28.77], [7.22, 3.09, 28.71], [7.42, 7.58, 29.47], [5.23, 10.45, 28.99], [3.53, 4.69, 29.49], [2.5, 10.36, 7.24], [6.34, 15.54, 7.21], [0.66, 12.97, 8.94], [0.66, 18.11, 8.94], [4.56, 15.54, 8.67], [4.32, 10.36, 8.7], [4.38, 18.35, 8.71], [4.38, 12.73, 8.7], [2.78, 15.54, 10.15], [6.05, 10.36, 10.29], [6.42, 15.54, 10.9], [2.25, 10.36, 10.96], [4.33, 18.13, 12.56], [4.33, 12.95, 12.56], [0.59, 10.36, 12.56], [0.59, 15.54, 12.56], [0.59, 13.19, 12.56], [0.59, 17.89, 12.56], [6.4, 10.36, 14.16], [2.22, 15.54, 14.26], [2.55, 10.36, 14.6], [5.85, 15.54, 14.69], [0.44, 12.95, 16.29], [0.44, 18.13, 16.29], [4.18, 15.54, 16.29], [4.18, 10.36, 16.29], [4.18, 18.37, 16.29], [4.18, 12.71, 16.29], [2.51, 15.54, 17.9], [5.81, 10.36, 17.99], [6.14, 15.54, 18.33], [1.96, 10.36, 18.43], [4.03, 18.13, 20.03], [4.03, 12.95, 20.03], [0.3, 10.36, 20.03], [0.3, 15.54, 20.03], [0.3, 13.19, 20.03], [0.3, 17.89, 20.03], [6.1, 10.36, 21.63], [1.93, 15.54, 21.73], [2.26, 10.36, 22.07], [5.55, 15.54, 22.16], [0.22, 13.08, 23.74], [0.2, 18.05, 23.72], [3.99, 15.57, 23.87], [3.89, 10.35, 23.74], [3.89, 18.35, 23.77], [3.91, 12.73, 23.64], [2.34, 15.58, 25.52], [5.63, 10.32, 25.35], [6.32, 15.76, 26.09], [1.72, 10.23, 26.6], [4.17, 18.03, 27.28], [4.36, 13.12, 26.91], [7.25, 10.31, 27.81], [0.16, 15.47, 28.7], [0.65, 13.29, 28.17], [7.22, 17.62, 29.47], [6.17, 0.07, 29.54], [3.75, 15.16, 29.48], [1.83, 16.22, 56.78], [5.05, 19.67, 56.79], [1.22, 19.67, 56.46], [5.67, 16.22, 56.46], [7.18, 17.94, 54.88], [7.18, 0.68, 54.88], [5.66, 19.67, 53.37], [1.22, 16.21, 53.37], [4.92, 2.4, 52.99], [1.96, 19.67, 53.0], [5.67, 19.66, 49.8], [1.19, 16.21, 49.8], [4.94, 16.23, 49.46], [1.94, 19.65, 49.47], [3.44, 0.67, 47.9], [3.43, 17.94, 47.89], [1.93, 16.19, 46.33], [4.93, 19.68, 46.32], [1.19, 19.66, 45.99], [5.67, 2.4, 45.99], [1.94, 16.21, 42.76], [4.93, 19.66, 42.76], [1.2, 19.68, 42.42], [5.67, 16.19, 42.42], [7.17, 17.94, 40.86], [7.17, 0.67, 40.85], [5.67, 19.65, 39.29], [1.19, 16.23, 39.28], [4.93, 2.4, 38.95], [1.93, 19.66, 38.95], [5.62, 19.66, 35.7], [1.07, 16.21, 35.83], [4.9, 16.2, 35.43], [1.79, 19.68, 35.38], [3.39, 0.7, 33.78], [3.27, 17.88, 33.91], [1.92, 2.39, 32.31], [4.68, 19.55, 32.34], [1.04, 19.67, 31.61], [5.36, 2.72, 31.16], [1.83, 2.4, 56.78], [5.05, 5.86, 56.79], [1.22, 5.86, 56.46], [5.67, 2.4, 56.46], [7.18, 4.13, 54.88], [7.18, 7.58, 54.88], [5.66, 5.86, 53.37], [1.22, 2.4, 53.37], [4.92, 9.31, 52.99], [1.96, 5.85, 53.0], [5.67, 5.85, 49.8], [1.19, 2.4, 49.8], [4.94, 2.41, 49.46], [1.94, 5.83, 49.47], [3.44, 7.57, 47.9], [3.43, 4.12, 47.89], [1.93, 2.38, 46.33], [4.93, 5.86, 46.32], [1.19, 5.85, 45.99], [5.67, 9.3, 45.99], [1.94, 2.39, 42.76], [4.93, 5.85, 42.76], [1.2, 5.86, 42.42], [5.67, 2.38, 42.42], [7.17, 4.12, 40.86], [7.17, 7.58, 40.85], [5.67, 5.83, 39.29], [1.19, 2.41, 39.28], [4.93, 9.3, 38.95], [1.93, 5.85, 38.95], [5.71, 5.85, 35.8], [1.11, 2.41, 35.68], [4.91, 2.37, 35.37], [1.95, 5.87, 35.35], [3.49, 7.66, 33.82], [3.48, 4.11, 33.83], [2.1, 9.43, 32.28], [5.05, 5.93, 32.49], [1.54, 5.82, 31.49], [5.83, 9.33, 31.74], [1.83, 9.31, 56.78], [5.05, 12.76, 56.79], [1.22, 12.76, 56.46], [5.67, 9.31, 56.46], [7.18, 11.04, 54.88], [7.18, 14.49, 54.88], [5.66, 12.76, 53.37], [1.22, 9.31, 53.37], [4.92, 16.22, 52.99], [1.96, 12.76, 53.0], [5.67, 12.76, 49.8], [1.19, 9.3, 49.8], [4.94, 9.32, 49.46], [1.94, 12.74, 49.47], [3.44, 14.48, 47.9], [3.43, 11.03, 47.89], [1.93, 9.29, 46.33], [4.93, 12.77, 46.32], [1.19, 12.76, 45.99], [5.67, 16.21, 45.99], [1.94, 9.3, 42.76], [4.93, 12.76, 42.76], [1.2, 12.77, 42.42], [5.67, 9.29, 42.42], [7.17, 11.03, 40.86], [7.17, 14.48, 40.85], [5.67, 12.74, 39.29], [1.19, 9.32, 39.28], [4.93, 16.21, 38.95], [1.93, 12.76, 38.95], [5.79, 12.76, 35.76], [1.22, 9.31, 35.7], [5.0, 9.33, 35.42], [1.98, 12.75, 35.45], [3.41, 14.43, 33.88], [3.47, 11.12, 33.83], [1.8, 16.13, 32.52], [5.07, 12.78, 32.44], [1.94, 13.05, 30.89], [5.53, 16.14, 31.67]], "relaxed_positions_A": [[2.5, 20.72, 7.24], [6.34, 5.17, 7.21], [0.66, 2.61, 8.94], [0.66, 7.75, 8.94], [4.56, 5.18, 8.67], [4.32, 20.72, 8.7], [4.38, 7.99, 8.71], [4.38, 2.37, 8.7], [2.78, 5.18, 10.15], [6.05, 0.0, 10.29], [6.42, 5.18, 10.9], [2.25, 20.72, 10.96], [4.33, 7.77, 12.56], [4.33, 2.59, 12.56], [0.59, 0.0, 12.56], [0.59, 5.18, 12.56], [0.59, 2.83, 12.56], [0.59, 7.53, 12.56], [6.4, 0.0, 14.16], [2.22, 5.18, 14.26], [2.55, 0.0, 14.6], [5.85, 5.18, 14.69], [0.44, 2.59, 16.29], [0.44, 7.77, 16.29], [4.18, 5.18, 16.29], [4.18, 0.0, 16.29], [4.18, 8.01, 16.29], [4.18, 2.35, 16.29], [2.51, 5.18, 17.9], [5.81, 0.0, 17.99], [6.14, 5.18, 18.33], [1.96, 0.0, 18.43], [4.03, 7.77, 20.03], [4.03, 2.59, 20.03], [0.3, 0.0, 20.03], [0.3, 5.18, 20.03], [0.3, 2.83, 20.03], [0.3, 7.53, 20.03], [6.1, 0.0, 21.63], [1.93, 5.18, 21.73], [2.26, 0.0, 22.07], [5.55, 5.18, 22.16], [0.18, 2.71, 23.72], [0.15, 7.69, 23.76], [3.95, 5.19, 23.84], [3.93, 20.72, 23.72], [3.85, 7.98, 23.75], [3.92, 2.38, 23.61], [2.24, 5.17, 25.42], [5.66, 20.72, 25.38], [6.15, 5.38, 26.05], [1.94, 20.62, 26.29], [3.96, 7.6, 27.27], [4.1, 2.69, 26.92], [0.35, 0.02, 27.9], [7.1, 5.35, 28.81], [7.18, 3.07, 28.69], [7.35, 7.57, 29.42], [5.28, 10.47, 29.0], [3.55, 4.73, 29.47], [2.5, 10.36, 7.24], [6.34, 15.54, 7.21], [0.66, 12.97, 8.94], [0.66, 18.11, 8.94], [4.56, 15.54, 8.67], [4.32, 10.36, 8.7], [4.38, 18.35, 8.71], [4.38, 12.73, 8.7], [2.78, 15.54, 10.15], [6.05, 10.36, 10.29], [6.42, 15.54, 10.9], [2.25, 10.36, 10.96], [4.33, 18.13, 12.56], [4.33, 12.95, 12.56], [0.59, 10.36, 12.56], [0.59, 15.54, 12.56], [0.59, 13.19, 12.56], [0.59, 17.89, 12.56], [6.4, 10.36, 14.16], [2.22, 15.54, 14.26], [2.55, 10.36, 14.6], [5.85, 15.54, 14.69], [0.44, 12.95, 16.29], [0.44, 18.13, 16.29], [4.18, 15.54, 16.29], [4.18, 10.36, 16.29], [4.18, 18.37, 16.29], [4.18, 12.71, 16.29], [2.51, 15.54, 17.9], [5.81, 10.36, 17.99], [6.14, 15.54, 18.33], [1.96, 10.36, 18.43], [4.03, 18.13, 20.03], [4.03, 12.95, 20.03], [0.3, 10.36, 20.03], [0.3, 15.54, 20.03], [0.3, 13.19, 20.03], [0.3, 17.89, 20.03], [6.1, 10.36, 21.63], [1.93, 15.54, 21.73], [2.26, 10.36, 22.07], [5.55, 15.54, 22.16], [0.22, 13.09, 23.78], [0.2, 18.05, 23.74], [3.99, 15.57, 23.87], [3.9, 10.35, 23.73], [3.9, 18.35, 23.75], [3.92, 12.72, 23.65], [2.34, 15.57, 25.5], [5.61, 10.31, 25.35], [6.3, 15.75, 26.03], [1.72, 10.23, 26.55], [4.18, 18.0, 27.27], [4.35, 13.12, 26.96], [7.27, 10.32, 27.8], [0.15, 15.46, 28.72], [0.62, 13.29, 28.17], [7.19, 17.61, 29.43], [6.23, 0.06, 29.54], [3.7, 15.2, 29.46], [1.82, 16.23, 56.79], [5.04, 19.69, 56.79], [1.21, 19.69, 56.46], [5.66, 16.24, 56.46], [7.17, 17.96, 54.88], [7.17, 0.69, 54.88], [5.65, 19.69, 53.37], [1.21, 16.23, 53.37], [4.91, 2.42, 53.0], [1.95, 19.69, 53.0], [5.66, 19.68, 49.8], [1.18, 16.23, 49.8], [4.93, 16.24, 49.47], [1.92, 19.67, 49.47], [3.43, 0.68, 47.91], [3.42, 17.95, 47.89], [1.92, 16.21, 46.33], [4.92, 19.7, 46.33], [1.18, 19.68, 45.99], [5.66, 2.41, 45.99], [1.93, 16.23, 42.76], [4.92, 19.68, 42.76], [1.19, 19.7, 42.43], [5.66, 16.21, 42.43], [7.16, 17.95, 40.87], [7.16, 0.69, 40.85], [5.66, 19.67, 39.29], [1.18, 16.24, 39.29], [4.92, 2.41, 38.95], [1.92, 19.68, 38.95], [5.59, 19.67, 35.67], [1.11, 16.2, 35.83], [4.91, 16.22, 35.4], [1.79, 19.68, 35.37], [3.37, 0.7, 33.75], [3.27, 17.89, 33.88], [1.88, 2.41, 32.32], [4.66, 19.57, 32.31], [1.04, 19.67, 31.61], [5.34, 2.69, 31.16], [1.82, 2.42, 56.79], [5.04, 5.87, 56.79], [1.21, 5.87, 56.46], [5.66, 2.42, 56.46], [7.17, 4.15, 54.88], [7.17, 7.6, 54.88], [5.65, 5.87, 53.37], [1.21, 2.42, 53.37], [4.91, 9.33, 53.0], [1.95, 5.87, 53.0], [5.66, 5.87, 49.8], [1.18, 2.41, 49.8], [4.93, 2.43, 49.47], [1.92, 5.85, 49.47], [3.43, 7.59, 47.91], [3.42, 4.14, 47.89], [1.92, 2.4, 46.33], [4.92, 5.88, 46.33], [1.18, 5.87, 45.99], [5.66, 9.32, 45.99], [1.93, 2.41, 42.76], [4.92, 5.87, 42.76], [1.19, 5.88, 42.43], [5.66, 2.4, 42.43], [7.16, 4.14, 40.87], [7.16, 7.59, 40.85], [5.66, 5.85, 39.29], [1.18, 2.43, 39.29], [4.92, 9.32, 38.95], [1.92, 5.87, 38.95], [5.7, 5.87, 35.81], [1.13, 2.42, 35.68], [4.92, 2.39, 35.34], [1.95, 5.89, 35.34], [3.5, 7.64, 33.79], [3.47, 4.12, 33.79], [2.11, 9.4, 32.24], [5.1, 5.9, 32.51], [1.55, 5.85, 31.47], [5.83, 9.32, 31.74], [1.82, 9.33, 56.79], [5.04, 12.78, 56.79], [1.21, 12.78, 56.46], [5.66, 9.33, 56.46], [7.17, 11.05, 54.88], [7.17, 14.51, 54.88], [5.65, 12.78, 53.37], [1.21, 9.32, 53.37], [4.91, 16.23, 53.0], [1.95, 12.78, 53.0], [5.66, 12.77, 49.8], [1.18, 9.32, 49.8], [4.93, 9.33, 49.47], [1.92, 12.76, 49.47], [3.43, 14.5, 47.91], [3.42, 11.05, 47.89], [1.92, 9.3, 46.33], [4.92, 12.79, 46.33], [1.18, 12.77, 45.99], [5.66, 16.23, 45.99], [1.93, 9.32, 42.76], [4.92, 12.77, 42.76], [1.19, 12.79, 42.43], [5.66, 9.3, 42.43], [7.16, 11.05, 40.87], [7.16, 14.5, 40.85], [5.66, 12.76, 39.29], [1.18, 9.34, 39.29], [4.92, 16.23, 38.95], [1.92, 12.77, 38.95], [5.74, 12.77, 35.75], [1.24, 9.32, 35.66], [5.01, 9.34, 35.4], [1.96, 12.77, 35.41], [3.43, 14.44, 33.83], [3.48, 11.11, 33.78], [1.77, 16.15, 32.52], [5.08, 12.79, 32.42], [1.91, 13.05, 30.91], [5.51, 16.16, 31.65]], "largest_force_eV_per_A": 0.033}, "notes_on_the_results": {"warnings": ["The joined cell has next to no gap in r²SCAN, so the offsets depend on how the states there are filled.", "The joined cell has rearranged, moving an atom of Cl in CsAuCl₃ by 2.1 Å and an atom of Ba in Ba₂ZnSb₂ by 1.3 Å, and another search could end elsewhere.", "The crystals have begun to react or mix, and the values include that. These atoms have lost at least half of their shortest bonds to their own crystal, and are bonded to the other: 2 Cl of CsAuCl₃ (from Au to Ba)."]}, "run_times": ["structure search with the learned potential PET-MAD and D3 (240 atoms): 537 s on 16 vCPUs (AMD EPYC).", "r²SCAN+rVV10 potentials and edges of a bulk crystal in our DFT code, 2 runs (10 atoms): 8 to 10 s each on 16 vCPUs (AMD EPYC).", "HSE06 band edges of a bulk crystal in our DFT code, 2 runs (10 atoms): 12 to 20 s each on 16 vCPUs (AMD EPYC).", "r²SCAN+rVV10 relaxation of a slab in our DFT code, 3 runs (120 to 240 atoms): 157 to 1,572 s each on 16 vCPUs (AMD EPYC).", "r²SCAN+rVV10 single point of a slab in our DFT code (240 atoms): 948 s on 60 vCPUs (Intel Xeon).", "r²SCAN+rVV10 single point of a slab in our DFT code, 2 runs (120 atoms): 179 to 249 s each on 16 vCPUs (AMD EPYC)."]}